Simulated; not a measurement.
{"material": "R-3 CaSnF₆(01-12) on P-3m1 CaZn₂P₂(10-11)", "family": "junctions of semiconductors and insulators", "design": {"substrate": "CaZn2P2", "film": "CaSnF6", "fit": 1}, "method": "One abrupt interface between two stoichiometric slabs in vacuum, at 0 K, with the film strained to the substrate. Indices are on the axes of each space group's standard setting. Each crystal was relaxed beforehand in r²SCAN+rVV10 in VASP. The learned potential PET-MAD ranked its faces and endings, and with D3 chose the arrangement, and but for magnetic metals and some other magnets set the film's thinning and inner displacements and each slab's far face, which DFT holds as they are. r²SCAN+rVV10 in our DFT code (PAW, 480 eV, dipole correction) relaxed up to 6 Å on each side of the interface, and the same atoms of each slab alone, for up to three pairs of endings. The values are those of the pair with the highest work of separation less the cost of its two cuts, which is the potential's less what the bare slabs gain in DFT. Band edges are those of the unstrained bulk crystals in HSE06, plus any spin–orbit shift from r²SCAN in VASP, lined up by the atoms' potentials in each slab's middle, and followed to the interface along any field there.", "check_against_measurements": {"summary": "The valence offsets were compared with published measurements on 103 pairs, whatever face was measured, and the conduction offsets on 40, many of them derived from measured gaps. They were 0.91 and 0.93 eV off (root mean square). Half of the valence offsets were within 0.38 eV, but 19 missed by over 1 eV, and the worst by 3.9 eV. Sorted afterwards, those with a face that is said to be made neutral by a partly filled plane, or with a warning of a field, did no better than predicting no change, and those with a gap of over 6 eV were about 1.2 eV off. The work and the dipole are unchecked. About a fifth of the library was added after this comparison: most of its magnets, ordered alloys and semimetals, every crystal of over 24 atoms, and those with Pr, Nd or a noble gas.", "properties": {"valence offset": {"bar": "missed, with a mean error in a change of 0.92 eV, against a bar of 0.35 and 1.76 for predicting no change", "least_change_taken_as_resolved": "0.95 eV"}, "conduction offset": {"bar": "missed, with a mean error in a change of 0.70 eV, against a bar of 0.35 and 1.42 for predicting no change", "least_change_taken_as_resolved": "0.95 eV"}}}, "known_limit": "Our DFT code often warns that a k-mesh, which is shifted off Γ, lacks the crystal's symmetry. For 107 bulk crystals with that warning, the HSE06 gaps were within 0.1 eV of VASP's. Its effect on the slabs is untested.", "warnings": ["Nothing tests how far the two crystals would react in time, or whether this interface could be grown. Other faces, endings or oxygen contents can give very different values."], "caution": "Some of these results are doubtful; see the notes after them.", "substrate": {"formula": "CaZn2P2", "space_group": "P-3m1", "lattice_lengths_A": [4.004, 4.004, 6.79], "face": "(10-11)", "cells_in_the_ending": 1, "outer_planes_before_relaxing": "Zn, CaP at 0.8 Å, P at 1.1 Å, Zn at 1.9 Å", "on_the_relaxed_bare_face": "each element's outermost atom lies at a depth of 0.0 Å for Zn, 0.1 Å for P and 0.4 Å for Ca", "hse06_gap_eV": 1.5, "r2scan_rvv10_gap_without_spin_orbit_coupling_eV": 1.08, "spin_orbit_coupling_included": true, "bare_ionisation_energy_eV": 4.21, "bare_electron_affinity_eV": 2.72}, "film": {"formula": "CaSnF6", "space_group": "R-3", "lattice_lengths_A": [5.176, 5.176, 15.222], "face": "(01-12)", "cells_in_the_ending": 1, "outer_planes_before_relaxing": "F, F₂ at 1.2 Å, CaSn at 1.8 Å, F₂ at 2.4 Å (the cut goes through a plane of F₂, and leaves it partly filled, with F)", "on_the_relaxed_bare_face": "each element's outermost atom lies at a depth of 0.0 Å for F, 1.7 Å for Sn and 1.8 Å for Ca", "note": "The lattice lengths are the unstrained crystal's, and the bare levels the strained film's.", "hse06_gap_eV": 7.97, "r2scan_rvv10_gap_without_spin_orbit_coupling_eV": 6.47, "spin_orbit_coupling_included": true, "bare_ionisation_energy_eV": 11.52, "bare_electron_affinity_eV": 3.55}, "fit": "3 cells of CaSnF₆(01-12) on 3 of CaZn₂P₂(10-11), with [2-201] along [2-1-1-3], in 91.6 Å² and 240 atoms; the film is strained by +2.8% and −2.6% in the plane and +0.5% along its normal", "values": {"valence_offset_eV": -7.03, "conduction_offset_eV": -0.56, "work_of_separation_J_per_m2": 0.39, "shortest_distance_across_A": 2.21, "interface_dipole_eV": 0.27, "alignment": "staggered (type II), with the lower conduction edge in CaSnF₆ and the higher valence edge in CaZn₂P₂"}, "standard_errors": {}, "definitions": {"valence_offset_eV": "The film's valence edge less the substrate's.", "conduction_offset_eV": "The film's conduction edge less the substrate's.", "work_of_separation_J_per_m2": "The energy to part the interface into two relaxed slabs, with the film still strained.", "shortest_distance_across_A": "The shortest distance between an atom of the substrate and one of the film.", "interface_dipole_eV": "How far joining raises the film's levels against the substrate's, from where a common vacuum level puts them."}, "search": ["the learned potential PET-MAD, with D3's dispersion, relaxed 32 placings, and has a work of separation of 0.68 J/m² for this one", "CaZn₂P₂ ends, before relaxing and in one cell of its face, in Zn, CaP at 0.8 Å, P at 1.1 Å, Zn at 1.9 Å", "CaSnF₆ ends, before relaxing and in one cell of its face, in F, F₂ at 1.2 Å, CaSn at 1.8 Å, F₂ at 2.4 Å (the cut goes through a plane of F₂, and leaves it partly filled, with F)"], "other_endings": [], "bonding": "shortest distance across 2.21 Å (F–Zn, the film's atom first); contacts within 1.17 times their covalent radii and 0.7 Å of both atoms' shortest: F–Ca 2.2 per nm² at 2.32–2.35 Å", "structure": {"cell_A": [[2.002, 7.624, 0.0], [-12.011, 0.0, 0.0], [0.0, 0.0, 57.6]], "symbols": "Zn P Ca P Zn Zn P Ca P Zn Zn P Ca P Zn Zn P Ca P Zn Zn P Ca P Zn Zn P Ca P Zn Zn P Ca P Zn Zn P Ca P Zn Zn P Ca P Zn Zn P Ca P Zn Zn P Ca P Zn Zn P Ca P Zn Zn P Ca P Zn Zn P Ca P Zn Zn P Ca P Zn Zn P Ca P Zn Zn P Ca P Zn Zn P Ca P Zn Zn P Ca P Zn Zn P Ca P Zn Zn P Ca P Zn Zn P Ca P Zn Zn P Ca P Zn Zn P Ca P Zn F F F Ca Sn F F F F F F Ca Sn F F F F F F Ca Sn F F F F F F Ca Sn F F F F F F Ca Sn F F F F F F Ca Sn F F F F F F Ca Sn F F F F F F Ca Sn F F F F F F Ca Sn F F F F F F Ca Sn F F F F F F Ca Sn F F F F F F Ca Sn F F F F F F Ca Sn F F F F F F Ca Sn F F F F F F Ca Sn F F F", "substrate_atoms": 120, "positions_from_the_learned_potential_A": [[-6.01, 0.92, 7.01], [-8.01, 2.11, 7.17], [-6.01, 4.2, 7.45], [-8.01, 6.28, 7.59], [-6.01, 7.33, 8.46], [-8.01, 2.48, 9.59], [-6.01, 3.66, 10.3], [-8.01, 5.78, 10.53], [-8.01, 0.27, 10.78], [-6.01, 1.43, 11.45], [-6.01, 4.09, 12.68], [-8.01, 5.25, 13.39], [-6.01, 7.36, 13.61], [-6.01, 1.86, 13.82], [-8.01, 3.01, 14.53], [-8.01, 5.67, 15.77], [-6.01, 6.82, 16.48], [-6.01, 1.32, 16.7], [-8.01, 3.43, 16.91], [-6.01, 4.59, 17.62], [-6.01, 7.25, 18.86], [-6.01, 0.78, 19.57], [-8.01, 2.89, 19.78], [-6.01, 5.01, 20.0], [-8.01, 6.16, 20.71], [-6.01, 1.2, 21.95], [-8.01, 2.35, 22.66], [-6.01, 4.47, 22.87], [-8.01, 6.59, 23.09], [-8.01, 0.12, 23.8], [-8.0, 2.74, 25.06], [-6.0, 3.94, 25.67], [-8.0, 6.04, 25.96], [-8.0, 0.52, 26.18], [-6.01, 1.68, 26.89], [-6.01, 4.48, 28.01], [-8.04, 5.52, 28.8], [-6.03, 7.5, 29.47], [-6.02, 2.1, 29.24], [-8.01, 3.27, 29.39], [-2.0, 0.92, 7.01], [-4.0, 2.11, 7.17], [-2.01, 4.2, 7.45], [-4.01, 6.28, 7.59], [-2.0, 7.33, 8.46], [-4.0, 2.48, 9.59], [-2.0, 3.66, 10.3], [-4.01, 5.78, 10.53], [-4.01, 0.27, 10.78], [-2.0, 1.43, 11.45], [-2.0, 4.09, 12.68], [-4.0, 5.25, 13.39], [-2.0, 7.36, 13.61], [-2.0, 1.86, 13.82], [-4.0, 3.01, 14.53], [-4.0, 5.67, 15.77], [-2.0, 6.82, 16.48], [-2.0, 1.32, 16.7], [-4.0, 3.43, 16.91], [-2.0, 4.59, 17.62], [-2.0, 7.25, 18.86], [-2.0, 0.78, 19.57], [-4.0, 2.89, 19.78], [-2.0, 5.01, 20.0], [-4.0, 6.16, 20.71], [-2.0, 1.2, 21.95], [-4.0, 2.35, 22.66], [-2.0, 4.47, 22.87], [-4.0, 6.59, 23.09], [-4.0, 0.12, 23.8], [-4.0, 2.76, 25.06], [-2.0, 3.94, 25.68], [-4.0, 6.05, 25.98], [-4.0, 0.54, 26.19], [-2.0, 1.71, 26.91], [-1.98, 4.46, 28.04], [-4.01, 5.52, 28.86], [-2.0, 7.6, 29.27], [-1.97, 2.12, 29.27], [-4.0, 3.26, 29.44], [-10.01, 0.92, 7.01], [-0.0, 2.11, 7.17], [-10.01, 4.2, 7.45], [-0.0, 6.28, 7.59], [-10.01, 7.33, 8.46], [0.0, 2.48, 9.59], [-10.01, 3.66, 10.3], [-0.0, 5.78, 10.53], [-0.0, 0.27, 10.78], [-10.01, 1.43, 11.45], [-10.01, 4.09, 12.68], [0.0, 5.25, 13.39], [-10.01, 7.36, 13.61], [-10.01, 1.86, 13.82], [0.0, 3.01, 14.53], [-0.0, 5.67, 15.77], [-10.01, 6.82, 16.48], [-10.01, 1.32, 16.7], [-0.0, 3.43, 16.91], [-10.01, 4.59, 17.62], [-10.01, 7.25, 18.86], [-10.01, 0.78, 19.57], [0.0, 2.89, 19.78], [-10.01, 5.01, 20.0], [0.0, 6.16, 20.71], [-10.01, 1.2, 21.95], [0.0, 2.35, 22.66], [-10.01, 4.47, 22.87], [-0.0, 6.59, 23.09], [0.0, 0.12, 23.8], [-0.0, 2.76, 25.06], [-10.01, 3.92, 25.68], [-0.01, 6.05, 25.96], [0.0, 0.54, 26.18], [-9.98, 1.68, 26.91], [-10.04, 4.46, 28.0], [0.0, 5.56, 28.8], [-10.0, 7.61, 29.11], [-9.99, 2.07, 29.27], [0.04, 3.33, 29.61], [-6.88, 3.55, 50.59], [-9.02, 0.05, 49.52], [-4.96, 5.3, 49.42], [-4.9, 7.42, 48.82], [-10.6, 1.1, 48.92], [-9.46, 7.03, 48.34], [-7.43, 4.75, 48.22], [-9.78, 1.18, 47.12], [-5.43, 6.82, 46.76], [-7.74, 3.27, 45.58], [-8.29, 6.02, 45.54], [-10.25, 0.57, 44.98], [-4.58, 6.93, 44.98], [-5.52, 5.29, 44.42], [-8.09, 0.41, 44.38], [-8.43, 4.48, 43.19], [-8.76, 7.52, 42.9], [-6.42, 6.51, 41.7], [-9.0, 1.63, 41.67], [-4.27, 6.35, 41.1], [-7.94, 7.62, 41.1], [-8.89, 5.98, 40.53], [-6.79, 3.64, 40.5], [-9.13, 0.09, 39.3], [-4.79, 5.67, 39.01], [-9.79, 7.21, 37.82], [-7.7, 4.87, 37.79], [-7.64, 7.04, 37.21], [-3.97, 5.77, 37.22], [-9.51, 1.58, 36.55], [-5.52, 6.72, 36.47], [-7.78, 3.34, 35.42], [-8.44, 6.22, 35.02], [-6.1, 5.12, 33.8], [-8.76, 0.33, 33.92], [-3.91, 4.67, 33.93], [-7.58, 6.29, 33.23], [-8.42, 4.6, 32.63], [-9.22, 7.22, 32.57], [-6.65, 6.75, 31.55], [-11.55, 1.01, 50.59], [0.32, 5.13, 49.52], [-9.63, 2.76, 49.42], [-9.58, 4.87, 48.82], [-1.26, 6.19, 48.92], [-2.12, 4.49, 48.34], [-0.09, 2.21, 48.22], [-0.43, 6.26, 47.12], [-10.1, 4.28, 46.76], [-0.4, 0.73, 45.58], [-0.95, 3.48, 45.54], [-0.91, 5.66, 44.98], [-9.25, 4.38, 44.98], [-10.19, 2.75, 44.42], [1.25, 5.49, 44.38], [-1.09, 1.94, 43.19], [-1.42, 4.98, 42.9], [0.92, 3.97, 41.7], [0.34, 6.72, 41.67], [-8.94, 3.81, 41.1], [-0.6, 5.08, 41.1], [-1.55, 3.44, 40.53], [-11.46, 1.1, 40.5], [0.21, 5.17, 39.3], [-9.46, 3.13, 39.01], [-2.45, 4.67, 37.82], [-0.36, 2.33, 37.79], [-0.3, 4.5, 37.21], [-8.64, 3.23, 37.22], [-0.07, 6.66, 36.39], [-10.17, 4.26, 36.52], [-0.34, 0.87, 35.48], [-1.11, 3.61, 35.2], [-10.71, 2.56, 33.9], [0.63, 5.2, 33.84], [-8.51, 2.51, 33.52], [-0.35, 3.53, 33.39], [-1.22, 1.82, 32.93], [-1.95, 4.55, 32.82], [0.42, 3.69, 31.6], [-2.21, 6.09, 50.59], [-4.35, 2.59, 49.52], [-2.29, 0.22, 49.42], [-2.23, 2.33, 48.82], [-5.93, 3.65, 48.92], [-6.79, 1.95, 48.34], [-2.76, 7.3, 48.22], [-5.11, 3.72, 47.12], [-2.76, 1.74, 46.76], [-3.07, 5.82, 45.58], [-5.62, 0.94, 45.54], [-5.58, 3.11, 44.98], [-1.91, 1.84, 44.98], [-2.85, 0.21, 44.42], [-3.42, 2.95, 44.38], [-3.76, 7.02, 43.19], [-6.09, 2.44, 42.9], [-3.76, 1.43, 41.7], [-4.33, 4.18, 41.67], [-1.6, 1.27, 41.1], [-5.27, 2.54, 41.1], [-6.22, 0.9, 40.53], [-2.12, 6.19, 40.5], [-4.46, 2.63, 39.3], [-2.12, 0.59, 39.01], [-7.12, 2.12, 37.82], [-3.03, 7.41, 37.79], [-4.97, 1.96, 37.21], [-1.3, 0.69, 37.22], [-4.7, 4.11, 36.3], [-2.85, 1.68, 36.5], [-3.0, 5.94, 35.49], [-5.59, 1.27, 35.06], [-3.35, 0.0, 33.96], [-4.11, 2.59, 33.16], [0.85, 7.37, 33.81], [-4.99, 0.82, 33.23], [-3.99, 6.76, 33.09], [-6.62, 1.74, 32.55], [-4.23, 0.36, 31.47]], "relaxed_positions_A": [[-6.01, 0.92, 7.01], [-8.01, 2.11, 7.17], [-6.01, 4.2, 7.45], [-8.01, 6.28, 7.59], [-6.01, 7.33, 8.46], [-8.01, 2.48, 9.59], [-6.01, 3.66, 10.3], [-8.01, 5.78, 10.53], [-8.01, 0.27, 10.78], [-6.01, 1.43, 11.45], [-6.01, 4.09, 12.68], [-8.01, 5.25, 13.39], [-6.01, 7.36, 13.61], [-6.01, 1.86, 13.82], [-8.01, 3.01, 14.53], [-8.01, 5.67, 15.77], [-6.01, 6.82, 16.48], [-6.01, 1.32, 16.7], [-8.01, 3.43, 16.91], [-6.01, 4.59, 17.62], [-6.01, 7.25, 18.86], [-6.01, 0.78, 19.57], [-8.01, 2.89, 19.78], [-6.01, 5.01, 20.0], [-8.01, 6.16, 20.71], [-6.01, 1.2, 21.95], [-8.01, 2.35, 22.66], [-6.01, 4.47, 22.87], [-8.01, 6.59, 23.09], [-8.01, 0.12, 23.8], [-7.98, 2.75, 25.05], [-5.97, 3.92, 25.73], [-7.97, 6.04, 25.94], [-7.96, 0.51, 26.2], [-5.96, 1.67, 26.91], [-5.95, 4.5, 28.05], [-8.0, 5.51, 28.83], [-5.99, 7.56, 29.22], [-5.96, 2.06, 29.3], [-7.95, 3.27, 29.4], [-2.0, 0.92, 7.01], [-4.0, 2.11, 7.17], [-2.01, 4.2, 7.45], [-4.01, 6.28, 7.59], [-2.0, 7.33, 8.46], [-4.0, 2.48, 9.59], [-2.0, 3.66, 10.3], [-4.01, 5.78, 10.53], [-4.01, 0.27, 10.78], [-2.0, 1.43, 11.45], [-2.0, 4.09, 12.68], [-4.0, 5.25, 13.39], [-2.0, 7.36, 13.61], [-2.0, 1.86, 13.82], [-4.0, 3.01, 14.53], [-4.0, 5.67, 15.77], [-2.0, 6.82, 16.48], [-2.0, 1.32, 16.7], [-4.0, 3.43, 16.91], [-2.0, 4.59, 17.62], [-2.0, 7.25, 18.86], [-2.0, 0.78, 19.57], [-4.0, 2.89, 19.78], [-2.0, 5.01, 20.0], [-4.0, 6.16, 20.71], [-2.0, 1.2, 21.95], [-4.0, 2.35, 22.66], [-2.0, 4.47, 22.87], [-4.0, 6.59, 23.09], [-4.0, 0.12, 23.8], [-3.98, 2.76, 25.04], [-1.98, 3.93, 25.75], [-3.97, 6.05, 25.98], [-3.96, 0.53, 26.2], [-1.96, 1.7, 26.92], [-1.94, 4.5, 28.08], [-3.96, 5.49, 29.04], [-1.94, 7.63, 29.17], [-1.9, 2.09, 29.31], [-3.94, 3.2, 29.46], [-10.01, 0.92, 7.01], [-0.0, 2.11, 7.17], [-10.01, 4.2, 7.45], [-0.0, 6.28, 7.59], [-10.01, 7.33, 8.46], [0.0, 2.48, 9.59], [-10.01, 3.66, 10.3], [-0.0, 5.78, 10.53], [-0.0, 0.27, 10.78], [-10.01, 1.43, 11.45], [-10.01, 4.09, 12.68], [0.0, 5.25, 13.39], [-10.01, 7.36, 13.61], [-10.01, 1.86, 13.82], [0.0, 3.01, 14.53], [0.0, 5.67, 15.77], [-10.01, 6.82, 16.48], [-10.01, 1.32, 16.7], [0.0, 3.43, 16.91], [-10.01, 4.59, 17.62], [-10.01, 7.25, 18.86], [-10.01, 0.78, 19.57], [0.0, 2.89, 19.78], [-10.01, 5.01, 20.0], [0.0, 6.16, 20.71], [-10.01, 1.2, 21.95], [0.0, 2.35, 22.66], [-10.01, 4.47, 22.87], [0.0, 6.59, 23.09], [0.0, 0.12, 23.8], [0.01, 2.77, 25.04], [-9.99, 3.9, 25.72], [0.02, 6.06, 25.96], [0.04, 0.54, 26.18], [-9.94, 1.68, 26.91], [-9.99, 4.5, 28.02], [0.06, 5.58, 28.9], [-9.93, 7.63, 29.03], [-9.93, 2.06, 29.32], [0.1, 3.31, 29.54], [-7.16, 3.31, 50.26], [-9.3, -0.19, 49.19], [-5.24, 5.06, 49.09], [-5.19, 7.18, 48.49], [-10.88, 0.87, 48.59], [-9.74, 6.79, 48.01], [-7.72, 4.52, 47.89], [-10.06, 0.94, 46.79], [-5.71, 6.58, 46.43], [-8.02, 3.04, 45.25], [-8.58, 5.78, 45.21], [-10.53, 0.34, 44.65], [-4.86, 6.69, 44.65], [-5.81, 5.05, 44.08], [-8.38, 0.17, 44.05], [-8.71, 4.24, 42.86], [-9.04, 7.28, 42.56], [-6.71, 6.28, 41.37], [-9.28, 1.4, 41.34], [-4.56, 6.11, 40.77], [-8.22, 7.38, 40.77], [-9.17, 5.75, 40.2], [-7.07, 3.41, 40.17], [-9.41, -0.15, 38.97], [-5.07, 5.44, 38.68], [-10.07, 6.97, 37.49], [-7.98, 4.63, 37.46], [-7.92, 6.81, 36.88], [-4.25, 5.53, 36.89], [-9.89, 1.36, 36.38], [-5.76, 6.64, 36.28], [-8.14, 3.09, 35.07], [-8.44, 6.14, 34.75], [-6.1, 5.27, 33.48], [-8.94, 0.44, 33.67], [-3.97, 4.94, 32.93], [-7.66, 6.38, 32.95], [-8.46, 4.67, 32.36], [-9.34, 7.25, 32.31], [-6.65, 6.91, 31.35], [-11.83, 0.77, 50.26], [0.04, 4.89, 49.19], [-9.91, 2.52, 49.09], [-9.86, 4.64, 48.49], [-1.54, 5.95, 48.59], [-2.4, 4.25, 48.01], [-0.38, 1.98, 47.89], [-0.72, 6.02, 46.79], [-10.39, 4.04, 46.43], [-0.68, 0.5, 45.25], [-1.24, 3.24, 45.21], [-1.19, 5.42, 44.65], [-9.53, 4.15, 44.65], [-10.48, 2.51, 44.08], [0.97, 5.26, 44.05], [-1.37, 1.7, 42.86], [-1.7, 4.74, 42.56], [0.63, 3.74, 41.37], [0.06, 6.48, 41.34], [-9.23, 3.57, 40.77], [-0.88, 4.84, 40.77], [-1.83, 3.2, 40.2], [-11.74, 0.87, 40.17], [-0.07, 4.93, 38.97], [-9.74, 2.9, 38.68], [-2.73, 4.43, 37.49], [-0.64, 2.09, 37.46], [-0.58, 4.26, 36.88], [-8.92, 2.99, 36.89], [-0.55, 6.44, 36.37], [-10.44, 4.12, 36.32], [-0.8, 0.49, 35.07], [-1.28, 3.54, 34.89], [-10.8, 2.61, 33.92], [0.51, 5.35, 33.78], [-8.75, 2.55, 32.96], [-0.31, 3.64, 33.2], [-1.2, 1.98, 32.61], [-1.79, 4.74, 32.45], [0.79, 3.73, 31.6], [-2.49, 5.86, 50.26], [-4.63, 2.35, 49.19], [-2.57, -0.02, 49.09], [-2.52, 2.1, 48.49], [-6.21, 3.41, 48.59], [-7.07, 1.71, 48.01], [-3.04, 7.06, 47.89], [-5.39, 3.48, 46.79], [-3.05, 1.5, 46.43], [-3.35, 5.58, 45.25], [-5.91, 0.7, 45.21], [-5.86, 2.88, 44.65], [-2.19, 1.61, 44.65], [-3.14, -0.03, 44.08], [-3.71, 2.71, 44.05], [-4.04, 6.78, 42.86], [-6.37, 2.2, 42.56], [-4.04, 1.19, 41.37], [-4.61, 3.94, 41.34], [-1.89, 1.03, 40.77], [-5.56, 2.3, 40.77], [-6.5, 0.66, 40.2], [-2.4, 5.95, 40.17], [-4.74, 2.39, 38.97], [-2.4, 0.35, 38.68], [-7.4, 1.89, 37.49], [-3.31, 7.17, 37.46], [-5.25, 1.72, 36.88], [-1.58, 0.45, 36.89], [-5.2, 3.9, 36.33], [-3.09, 1.58, 36.31], [-3.49, 5.57, 35.05], [-5.8, 1.18, 34.8], [-3.56, 0.05, 33.94], [-4.01, 2.73, 33.15], [0.49, 7.46, 33.04], [-5.01, 1.04, 33.0], [-4.08, 7.09, 32.57], [-6.57, 2.14, 32.46], [-3.84, 0.47, 31.48]], "largest_force_eV_per_A": 0.057}, "notes_on_the_results": {"warnings": ["CaSnF₆'s bare levels, and so the dipole, are those of its partly filled plane, and may be far from a real surface's. So may the line-up, where the crystals hardly bond."]}, "run_times": ["structure search with the learned potential PET-MAD and D3 (240 atoms): 751 s on 16 vCPUs (AMD EPYC).", "r²SCAN+rVV10 potentials and edges of a bulk crystal in our DFT code, 2 runs (5 to 8 atoms): 6 s each on 16 vCPUs (AMD EPYC).", "HSE06 band edges of a bulk crystal in our DFT code, 2 runs (5 to 8 atoms): 7 to 8 s each on 16 vCPUs (AMD EPYC).", "r²SCAN+rVV10 relaxation of a slab in our DFT code, 3 runs (120 to 240 atoms): 128 to 2,339 s each on 16 vCPUs (AMD EPYC, Intel Xeon).", "r²SCAN+rVV10 single point of a slab in our DFT code, 3 runs (120 to 240 atoms): 98 to 433 s each on 16 vCPUs (AMD EPYC, Intel Xeon)."]}